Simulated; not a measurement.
{"formula": "Ra2CaSeO6", "space_group": "Fm-3m", "property": "band gap", "method": {"name": "HSE06, without phonons or spin–orbit coupling, but for the values that name the coupling", "program": "dft", "known_error": "In our tests on 150 semiconductors to which it gave 1 to 4 eV, HSE06 missed the measured gap by 0.3 eV on average, and was up to about 1 eV too narrow in ionic ones."}, "notes": ["The change that spin–orbit coupling makes to the gap is from HSE06 made self-consistent with it.", "The remaining notes are on the crystal's structure and ground state.", "Nearly all the compounds of Ra from which the hull is built are copies of like elements' compounds, so a missing competing phase is likelier than usual."], "structure": {"cell": {"a": 8.329}, "sites": [["Ra", "8c", 0.25, 0.25, 0.25], ["Ca", "4a", 0, 0, 0], ["Se", "4b", 0.5, 0.5, 0.5], ["O", "24e", 0.2802, 0, 0]], "relaxed_in": "r²SCAN", "starting_structure": "a guess, made by putting other elements into another crystal's structure, with its cell estimated from like compounds, by learned potentials and a fit to DFT's volumes"}, "values": {"band_gap_eV": 3.9, "gap_type": "direct", "valence_top_at": "Γ", "conduction_bottom_at": "Γ", "least_direct_gap_eV": 3.9, "band_gap_with_spin_orbit_eV": 3.89, "least_direct_gap_with_spin_orbit_eV": 3.89}, "ground_state": {"method": "r²SCAN", "program": "dft", "energy_above_hull_meV_per_atom": 0, "band_gap_eV": 2.73, "band_gap_with_spin_orbit_eV": 2.73, "magnetic_order": "none"}, "run_times": {"this_property": ["HSE06 single point with band energies (10 atoms, 4×4×4 k-mesh, bands at 1 k-point): 15 s on 16 vCPUs (Intel Xeon).", "HSE06 single point (10 atoms, 3×3×3 k-mesh): 8 s on 16 vCPUs (Intel Xeon).", "HSE06+SOC single point (10 atoms, 3×3×3 k-mesh): 2.0 min on 16 vCPUs (Intel Xeon).", "Together these used 38 vCPU-minutes."]}}